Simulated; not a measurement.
{"property": "nucleation of a metal on a surface: a small cluster, flat against heaped", "metal": "Ru", "atoms": 2, "substrate": "a free monolayer of MoS₂, with one top S in 16 missing", "series": ["Ru clusters on a free monolayer of MoS₂, with one top S in 16 missing, by the number of atoms", "Clusters of 2 atoms on a free monolayer of MoS₂, with one top S in 16 missing, by the metal", "Clusters of 2 Ru atoms, by the substrate"], "slab": "The sheet has the bulk crystal's lattice, and one atom is held so that it can't drift. Its cell has 47 atoms.", "method": "Plane-wave PAW DFT, with a dipole correction, a 2×2 k-mesh and 0.03 eV of Gaussian smearing, from which the energies are extrapolated to none. r²SCAN+rVV10 (cutoff 450 eV) chose the structures. PBEsol (420 eV) and rev-vdW-DF2 (420 eV) relaxed those again wherever they give a value, with no wider search. All are on r²SCAN+rVV10's lattice. HSE06+D3(BJ) (420 eV) gives single points on r²SCAN+rVV10's structures. In the DFT code each final energy had a search for lower electronic states with collinear spins, which doesn't try every magnetic order. There is no spin–orbit, zero-point or thermal term, and no vibrations were calculated. The free atom is in each method's lowest state, which needn't be the real atom's.", "search": "The learned potentials PET-MAD-S v1.6.0 and PET-OMat-S v1.0.0 (with D3) and a third one relaxed 350 random, grown and altered starts, and any that split or came within 4.3 Å of its periodic image was dropped. r²SCAN+rVV10 at 450 eV on a 1×1 k-mesh shifted off Γ began to relax 16 of their low structures, and went on with 7, of which 2 had the full settings. A potential also chose some of the relaxations' steps, but every structure here ends on DFT's own forces (at most 0.06 eV/Å, or 0.08 in the other relaxed methods).", "definitions": "A cluster is heaped if an atom sits on top of others, or stands over 1.2 Å above one and clearly further from the slab, so an upright one counts. Any other is called flat, and can be tilted, puckered or even three-dimensional. Either may be a saddle. One under which a bond of the slab has parted counts apart, as reacted. Reactions, alloying and defects weren't searched for. But for their difference, the energies are of the lower of flat and heaped, and a positive binding is a gain.", "known_errors": "This method missed our own marks against measurements. In r²SCAN+rVV10, dimers' binding on metals had a median error of 47% (0.09 eV; always guessing the measured median gives 34%), too strong in 6 of 14, with the right sign in 10 of 11 changes over 0.1 eV. Lone atoms' binding, nearly all on metals, had a median error of 26% (0.53 eV; always guessing the measured median gives 15%), too strong in 21 of 26, with the right sign in 48 of 62 changes over 0.1 eV. Whether the flat cluster of six is the lower gave the observed wetting in 50 of 59 pairs, and wrongly said 'wets' in 9 and 'does not wet' in 0, while guessing that metals alone are wetted gets 50. No nitride, silica or passivated face was among these. A search of twice the effort from another seed, on 25 random pairs of this sort, ended over 0.1 eV lower for 8 of 129 structures and as much higher for 1 (by at most 1.2 eV, or 11% of that one's binding against free atoms). It found 6 forms that the first hadn't, and missed 3. With a denser mesh (and a metal one layer thicker) or a wider sheet, the binding per atom of 12 clusters of four against free atoms moved by at most 0.09 eV (2%). Heaped less flat moved by at most 0.11 eV (10% of its mean size), but for one case whose new search missed the lowest heap, by 2.0 eV.", "doubts": ["The lone adatom sits in the cell's one vacancy, so a binding against lone adatoms or smaller clusters sets one cluster on one vacancy against parts that each have their own. It's far weaker than the binding of an atom that arrives over the perfect sheet, and a negative value doesn't mean that the atoms repel.", "Some of these results are doubtful; see the notes after them."], "energies_eV": {"heaped less flat, for the whole cluster (positive if flat is lower)": {"r²SCAN+rVV10": 3.11, "rev-vdW-DF2": 3.26, "HSE06+D3(BJ)": 3.23}, "binding per atom, against lone adatoms": {"r²SCAN+rVV10": -0.57, "PBEsol": -0.06, "rev-vdW-DF2": -0.22, "HSE06+D3(BJ)": -0.86}, "binding of the last atom, against a lone adatom": {"r²SCAN+rVV10": -1.13, "PBEsol": -0.12, "rev-vdW-DF2": -0.44, "HSE06+D3(BJ)": -1.72}, "energy per atom over the bulk metal": {"r²SCAN+rVV10": 2.37, "PBEsol": 2.4, "rev-vdW-DF2": 2.38}, "binding per atom, against free atoms": {"r²SCAN+rVV10": 4.3, "PBEsol": 5.37, "rev-vdW-DF2": 4.78, "HSE06+D3(BJ)": 4.09}}, "agreement_on_the_sign": {"heaped less flat, for the whole cluster (positive if flat is lower)": "all 3 methods agree", "binding per atom, against lone adatoms": "all 4 methods agree"}, "changes_of_form": ["In PBEsol the heaped cluster became flat.", "Of the heaped structures that r²SCAN+rVV10 followed, 3 became flat and 1 reacted with the surface. So the one that is given may be barely stable, or a saddle."], "structures_in_r²SCAN+rVV10": {"surface_cell_ang": [[12.69, 0.0], [-6.35, 10.99]], "flat": {"shape": "a line", "raised_atoms": 0, "distances_between_neighbours_ang": [2.23], "each_atom's_nearest_in_the_slab_ang": ["S 2.47, S 2.47, Mo 2.67, Mo 2.67", "S 2.31, S 2.31, Mo 2.59"], "heights_over_the_clean_slab's_highest_atom_but_H_ang": [0.55, 0.84], "largest_move_of_a_slab_atom_but_H_ang": 0.13, "bader_charge_e": 0.34, "atoms'_Hirshfeld_moments_muB": [1.3, 0.5], "moment_of_the_cell_muB": 2.0, "highest_filled_and_lowest_empty_level_on_the_mesh_from_the_vacuum_eV": [-4.91, -4.32], "binding_within_the_cluster_lifted_off_and_frozen_eV": 2.83, "binding_of_that_frozen_cluster_to_the_slab_eV": 5.76, "distance_to_its_periodic_image_ang": 10.8, "atoms_from_its_middle_ang": ["Ru 0.00 1.11 -0.14", "Ru 0.00 -1.11 0.14"], "nearest_slab_atoms_ang": ["S -1.59 -2.53 -0.74", "S 1.59 -2.53 -0.74", "S 1.58 2.92 -0.69", "S -1.58 2.92 -0.69", "Mo 0.00 -1.71 -2.37", "Mo 1.57 1.11 -2.31", "Mo -1.57 1.11 -2.31", "S 3.14 0.17 -0.75", "S -3.14 0.17 -0.75"]}, "heaped": {"shape": "a line", "raised_atoms": 1, "distances_between_neighbours_ang": [2.25], "each_atom's_nearest_in_the_slab_ang": ["S 3.48", "S 2.21, S 2.27, S 2.32"], "heights_over_the_clean_slab's_highest_atom_but_H_ang": [3.3, 1.24], "largest_move_of_a_slab_atom_but_H_ang": 0.08, "bader_charge_e": 0.47, "atoms'_Hirshfeld_moments_muB": [3.0, 0.3], "moment_of_the_cell_muB": 4.0, "highest_filled_and_lowest_empty_level_on_the_mesh_from_the_vacuum_eV": [-4.59, -4.32], "binding_within_the_cluster_lifted_off_and_frozen_eV": 2.83, "binding_of_that_frozen_cluster_to_the_slab_eV": 2.66, "distance_to_its_periodic_image_ang": 12.0, "atoms_from_its_middle_ang": ["Ru 0.30 -0.34 1.03", "Ru -0.30 0.34 -1.03"], "nearest_slab_atoms_ang": ["S 1.31 -0.50 -2.29", "S -1.96 -0.57 -2.28", "S -0.31 2.33 -2.22", "Mo -0.30 0.44 -3.87"]}}, "states_in_HSE06+D3(BJ)": {"flat": {"moment_of_the_cell_muB": 2.0, "highest_filled_and_lowest_empty_level_on_the_mesh_from_the_vacuum_eV": [-5.1, -3.97]}, "heaped": {"moment_of_the_cell_muB": 4.0, "highest_filled_and_lowest_empty_level_on_the_mesh_from_the_vacuum_eV": [-4.66, -3.92]}, "clean slab": {"band_edges_from_the_vacuum_on_a_3x3_mesh_through_Gamma_eV": [-6.25, -4.62]}, "D3's_part_of_heaped_less_flat_which_can_jump_with_coordination_eV": 0.5}, "lone_adatom": {"binding_against_the_free_atom_eV": {"r²SCAN+rVV10": 4.86, "PBEsol": 5.43, "rev-vdW-DF2": 4.99, "HSE06+D3(BJ)": 4.95}, "in_r²SCAN+rVV10": {"each_atom's_nearest_in_the_slab_ang": ["Mo 2.63, Mo 2.64, Mo 2.65"], "heights_over_the_clean_slab's_highest_atom_but_H_ang": [0.27], "largest_move_of_a_slab_atom_but_H_ang": 0.07, "bader_charge_e": 0.11, "atoms'_Hirshfeld_moments_muB": [1.9], "moment_of_the_cell_muB": 2.0, "highest_filled_and_lowest_empty_level_on_the_mesh_from_the_vacuum_eV": [-5.21, -4.23]}}, "free_atom's_unpaired_electrons": {"r²SCAN+rVV10": 4.0, "PBEsol": 4.0, "rev-vdW-DF2": 4.0, "HSE06+D3(BJ)": 4.0}, "bulk_metal_cohesive_energy_eV": {"r²SCAN+rVV10": 6.67, "PBEsol": 7.77, "rev-vdW-DF2": 7.16}, "clean_slab_in_r²SCAN+rVV10": {"band_edges_from_the_vacuum_on_a_3x3_mesh_through_Gamma_eV": [-6.02, -4.85]}, "notes_on_the_results": {"doubts": ["Only the flat cluster has an atom in the vacancy, so heaped less flat is largely the vacancy's binding, and not a preference of shape.", "The program questioned the state or energy of the flat cluster in HSE06+D3(BJ) (dispersion_reference_change)."]}, "run_times": ["relaxations with a learned potential, and not DFT, 6 runs (48 to 49 atoms): 1 to 12 s each on one shared H100.", "search for a cluster's structures on the learned potential PET-MAD-S v1.6.0, 2 runs (48 to 49 atoms): 101 to 294 s each on 8 vCPUs (AMD EPYC).", "search for a cluster's structures on the learned potential PET-OMat-S v1.0.0, 2 runs (48 to 49 atoms): 66 to 272 s each on 8 vCPUs (AMD EPYC).", "r²SCAN+rVV10 points of a first look at a cluster, in the DFT code, 9 runs (48 to 49 atoms): 210 to 523 s each on 8 vCPUs (AMD EPYC).", "r²SCAN+rVV10 points of a first look at a cluster (first steps chosen on PET-MAD-S v1.6.0, corrected to them), in the DFT code, 6 runs (48 to 49 atoms): 191 to 658 s each on 8 vCPUs (AMD EPYC).", "r²SCAN+rVV10 points of a first look at a cluster (first steps chosen on PET-OMat-S v1.0.0, corrected to them), in the DFT code, 4 runs (48 to 49 atoms): 226 to 348 s each on 8 vCPUs (AMD EPYC).", "r²SCAN+rVV10 points that relax a cluster (first steps chosen on PET-OMat-S v1.0.0, corrected to them), in the DFT code, 2 runs (49 atoms): 271 to 686 s each on 8 vCPUs (AMD EPYC).", "r²SCAN+rVV10 points that relax a cluster (first steps chosen on PET-MAD-S v1.6.0, corrected to them), in the DFT code, 4 runs (49 atoms): 199 to 727 s each on 8 vCPUs (AMD EPYC, Intel Xeon).", "r²SCAN+rVV10 points that relax a cluster, in the DFT code, 2 runs (48 to 49 atoms): 104 to 235 s each on 8 vCPUs (AMD EPYC).", "r²SCAN+rVV10 points that relax a cluster, with the search for lower states (first steps chosen on PET-OMat-S v1.0.0, corrected to them), in the DFT code (49 atoms): 412 s on 16 vCPUs (Intel Xeon).", "r²SCAN+rVV10 points that relax a cluster, with the search for lower states, in the DFT code, 2 runs (48 to 49 atoms): 1,014 to 1,476 s each on 16 vCPUs (AMD EPYC).", "PBEsol points that relax a cluster, with the search for lower states (first steps chosen on PET-OMat-S v1.0.0, corrected to them), in the DFT code (49 atoms): 292 s on 16 vCPUs (AMD EPYC).", "rev-vdW-DF2 points that relax a cluster, with the search for lower states (first steps chosen on PET-OMat-S v1.0.0, corrected to them), in the DFT code (49 atoms): 501 s on 16 vCPUs (AMD EPYC).", "HSE06+D3(BJ) single point of a cluster on its slab, with the search for lower states, in the DFT code, 3 runs (48 to 49 atoms): 42 to 101 s each on one H200.", "r²SCAN+rVV10 single points of a cluster lifted off its slab, with the search for lower states, in the DFT code, 2 runs (2 atoms): 85 to 122 s each on 8 vCPUs (AMD EPYC).", "PBEsol points that relax a cluster, with the search for lower states, in the DFT code, 3 runs (48 to 49 atoms): 180 to 626 s each on 16 vCPUs (AMD EPYC).", "rev-vdW-DF2 points that relax a cluster, with the search for lower states, in the DFT code, 2 runs (48 to 49 atoms): 188 to 321 s each on 16 vCPUs (AMD EPYC).", "r²SCAN+rVV10 relaxation of a clean slab (47 atoms): 125 s on 16 vCPUs (AMD EPYC).", "test of whether clusters break a slab's bonds, on the learned potential PET-MAD-S v1.6.0 (51 atoms): 123 s on 4 vCPUs (AMD EPYC).", "test of whether clusters break a slab's bonds, on the learned potential PET-OMat-S v1.0.0 (51 atoms): 94 s on 4 vCPUs (AMD EPYC).", "drawing of a cluster's random starts, 14 runs (48 to 53 atoms): 1 to 3 s each on 4 vCPUs (AMD EPYC).", "PBEsol relaxation of a clean slab, 2 runs (47 atoms): 14 to 40 s each on 16 vCPUs (AMD EPYC).", "rev-vdW-DF2 relaxation of a clean slab, 2 runs (47 atoms): 23 to 50 s each on 16 vCPUs (AMD EPYC).", "r²SCAN+rVV10 single point of a clean slab, with the search for lower states, in the DFT code (47 atoms): 124 s on 16 vCPUs (AMD EPYC).", "r²SCAN+rVV10 states of a free atom in the DFT code (1 atoms): 40 s on 8 vCPUs (AMD EPYC).", "r²SCAN+rVV10 relaxation of a bulk metal in the DFT code (2 atoms): 12 s on 8 vCPUs (AMD EPYC).", "r²SCAN+rVV10 single point of a clean slab, for its band edges, in the DFT code (47 atoms): 10 s on one H200.", "PBEsol single point of a clean slab, with the search for lower states, in the DFT code (47 atoms): 35 s on 16 vCPUs (AMD EPYC).", "PBEsol states of a free atom in the DFT code (1 atoms): 14 s on 8 vCPUs (AMD EPYC).", "PBEsol relaxation of a bulk metal in the DFT code (2 atoms): 8 s on 8 vCPUs (AMD EPYC).", "rev-vdW-DF2 single point of a clean slab, with the search for lower states, in the DFT code (47 atoms): 39 s on 16 vCPUs (AMD EPYC).", "rev-vdW-DF2 states of a free atom in the DFT code (1 atoms): 24 s on 8 vCPUs (AMD EPYC).", "rev-vdW-DF2 relaxation of a bulk metal in the DFT code (2 atoms): 9 s on 8 vCPUs (AMD EPYC).", "HSE06+D3(BJ) single point of a clean slab, with the search for lower states, in the DFT code (47 atoms): 30 s on one H100.", "HSE06+D3(BJ) states of a free atom in the DFT code (1 atoms): 29 s on 8 vCPUs (AMD EPYC).", "HSE06+D3(BJ) single point of a clean slab, for its band edges, in the DFT code (47 atoms): 10 s on one H100."]}